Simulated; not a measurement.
{"material": "Fm-3m Yb(110) on I-43d Bi₄Ge₃O₁₂(110)", "family": "metals on semiconductors and insulators", "design": {"substrate": "Bi4Ge3O12", "film": "Yb", "fit": 1}, "method": "Our DFT code. r²SCAN+rVV10 with PAW at 480 eV and a dipole correction, on two stoichiometric slabs that meet at one interface, in vacuum. A metal's slab is about 12 Å thick, and another's about 18 to 22 Å, or less in the densest crystals. The learned potential PET-MAD, with D3, thins the strained film, relaxes each slab's far face, and searches the placings of a few stored endings. It moves a magnetic metal, and some other magnets, only as a whole, and those thin as a usual metal does. For up to three pairs of endings, DFT then relaxes up to 6 Å on each side of the interface, with the rest of the film rigid, and the same atoms of each slab alone. The values are those of the pair with the highest work of separation less the cost of its two cuts, which is the potential's less what the bare slabs gain in DFT. Band edges are the unstrained bulk crystals' in HSE06, plus spin–orbit shifts from r²SCAN in VASP where an element is as heavy as Cu (in a magnet, only with Se, Br, Te or I). They are lined up by the atoms' potentials in each slab's middle, and followed to the interface along any field there. Where a metal's carriers enter r²SCAN's own bands, they are read just behind the relaxed atoms. The crystals were relaxed once beforehand in VASP's r²SCAN+rVV10, and PET-MAD ranked their faces.", "check_against_measurements": {"summary": "The barriers were compared with published measurements on 249 pairs, whatever face was measured and with a pair's two barriers related by its measured gap, and were 0.45 eV off for electrons and 0.53 for holes (root mean square), with the largest misses on wide gaps. Their differences between two substrates under one metal beat predicting none, though for electrons only narrowly without the gaps of over 5 eV, but those between two metals on one substrate didn't: they were 0.44 eV off against 0.38, though 70% of those measured at 0.2 eV or more had the right sign. The works were compared with those of 62 pairs, mostly from liquid drops on ceramics or glass and then raised by 28% (the median by which the solid metals' calculated surface energies exceed their liquids' measured surface tensions), and were 0.76 J/m² too high on average, most of all on nitrides, SiC and diamond, and their differences were worse than predicting none (1.04 against 0.54 J/m²). The dipole is unchecked. Where two metals' barriers were calculated to differ by 0.65 eV or more, the measured difference was typically a third of that, so a ranking of metals is the calculation's, and may not hold in real contacts. The 25 electron barriers that were calculated at 0.6 eV or less, with 1.5 eV or more for holes, were 0.5 eV too low on average. About a fifth of the library was added after this comparison: most of its magnets, ordered alloys and semimetals, every crystal of over 24 atoms, and those with Pr, Nd or a noble gas. Eleven electron barriers with those metals, seven of them Cr's, were then 0.77 eV off, or 0.43 without Cr on BN, which was 2.2 eV too low. Three more were stopped unfinished.", "properties": {"electron barrier": {"bar": "missed, with an error in a change of substrate of 0.63 eV, against a bar of 0.40 and 1.31 for predicting no change", "least_change_taken_as_resolved": "0.65 eV"}, "hole barrier": {"bar": "missed, with an error in a change of substrate of 0.80 eV, against a bar of 0.40 and 1.71 for predicting no change", "least_change_taken_as_resolved": "0.8 eV"}}, "failed": {"a barrier's change between two metals on one substrate": "an error of 0.44 eV, against a bar of 0.40 and 0.38 for predicting no change", "work of separation": "an error in a change of 1.04 J/m², against a bar of 0.45 and 0.54 for predicting no change"}}, "known_limit": "Against measurements of liquid metals on crystals with a gap, this method's works of separation did worse than predicting no change. They are those of ideal, clean faces, and can be many times the measured ones, above all on diamond, SiC and nitrides.", "no_result": "In the learned potential PET-MAD the two crystals' atoms mix at once, so the search found no abrupt interface.", "run_times": ["r²SCAN+rVV10 potentials and edges of a bulk crystal in our DFT code (38 atoms): 28 s on 16 vCPUs (AMD EPYC).", "HSE06 band edges of a bulk crystal in our DFT code (38 atoms): 45 s on 60 vCPUs (AMD EPYC)."]}